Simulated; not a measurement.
{"material": "C2/c Ta₂O₅(111) on C2/c LuNbO₄(010)", "family": "junctions of semiconductors and insulators", "design": {"substrate": "LuNbO4", "film": "Ta2O5", "fit": 1}, "method": "One abrupt interface between two stoichiometric slabs in vacuum, at 0 K, with the film strained to the substrate. Indices are on the axes of each space group's standard setting. Each crystal was relaxed beforehand in r²SCAN+rVV10 in VASP. The learned potential PET-MAD ranked its faces and endings, and with D3 chose the arrangement, and but for magnetic metals and some other magnets set the film's thinning and inner displacements and each slab's far face, which DFT holds as they are. r²SCAN+rVV10 in our DFT code (PAW, 480 eV, dipole correction) relaxed up to 6 Å on each side of the interface, and the same atoms of each slab alone, for up to three pairs of endings. The values are those of the pair with the highest work of separation less the cost of its two cuts, which is the potential's less what the bare slabs gain in DFT. Band edges are those of the unstrained bulk crystals in HSE06, plus any spin–orbit shift from r²SCAN in VASP, lined up by the atoms' potentials in each slab's middle, and followed to the interface along any field there.", "check_against_measurements": {"summary": "The valence offsets were compared with published measurements on 103 pairs, whatever face was measured, and the conduction offsets on 40, many of them derived from measured gaps. They were 0.91 and 0.93 eV off (root mean square). Half of the valence offsets were within 0.38 eV, but 19 missed by over 1 eV, and the worst by 3.9 eV. Sorted afterwards, those with a face that is said to be made neutral by a partly filled plane, or with a warning of a field, did no better than predicting no change, and those with a gap of over 6 eV were about 1.2 eV off. The work and the dipole are unchecked. About a fifth of the library was added after this comparison: most of its magnets, ordered alloys and semimetals, every crystal of over 24 atoms, and those with Pr, Nd or a noble gas.", "properties": {"valence offset": {"bar": "missed, with a mean error in a change of 0.92 eV, against a bar of 0.35 and 1.76 for predicting no change", "least_change_taken_as_resolved": "0.95 eV"}, "conduction offset": {"bar": "missed, with a mean error in a change of 0.70 eV, against a bar of 0.35 and 1.42 for predicting no change", "least_change_taken_as_resolved": "0.95 eV"}}}, "known_limit": "Where our DFT code holds a lanthanide's 4f shell in the core, it uses pslibrary's PAW files with an added f projector. That projector was set by agreement with VASP, so a repeat in VASP isn't wholly independent. Our DFT code often warns that a k-mesh, which is shifted off Γ, lacks the crystal's symmetry. For 107 bulk crystals with that warning, the HSE06 gaps were within 0.1 eV of VASP's. Its effect on the slabs is untested.", "warnings": ["The 4f electrons of Lu are held in the core, as for a trivalent atom, by pslibrary's PAW files with an added f projector that was set by agreement with VASP.", "This is the B form of Ta₂O₅, which is made under pressure, and not the form of usual films.", "Nothing tests how far the two crystals would react in time, or whether this interface could be grown. Other faces, endings or oxygen contents can give very different values."], "substrate": {"formula": "LuNbO4", "space_group": "C2/c", "lattice_lengths_A": [6.954, 10.71, 5.019], "face": "(010)", "cells_in_the_ending": 1, "outer_planes_before_relaxing": "O₂, LuNb at 1.0 Å, O₂ at 1.9 Å, O₂ at 2.6 Å", "on_the_relaxed_bare_face": "each element's outermost atom lies at a depth of 0.0 Å for O, 1.0 Å for Lu and 1.0 Å for Nb", "hse06_gap_eV": 5.2, "r2scan_rvv10_gap_without_spin_orbit_coupling_eV": 4.1, "spin_orbit_coupling_included": true, "bare_ionisation_energy_eV": 8.66, "bare_electron_affinity_eV": 3.46}, "film": {"formula": "Ta2O5", "space_group": "C2/c", "lattice_lengths_A": [12.798, 4.838, 5.511], "face": "(111)", "cells_in_the_ending": 1, "outer_planes_before_relaxing": "O₂, Ta₂O₂ at 0.8 Å, O₂ at 1.3 Å, Ta₂O₂ at 1.9 Å", "on_the_relaxed_bare_face": "each element's outermost atom lies at a depth of 0.0 Å for O and 0.9 Å for Ta", "note": "The lattice lengths are the unstrained crystal's, and the bare levels the strained film's.", "hse06_gap_eV": 4.69, "r2scan_rvv10_gap_without_spin_orbit_coupling_eV": 3.68, "spin_orbit_coupling_included": true, "bare_ionisation_energy_eV": 8.23, "bare_electron_affinity_eV": 3.55}, "fit": "1 cell of Ta₂O₅(111) on 2 of LuNbO₄(010), with [1-10] along [100], in 51.7 Å² and 180 atoms; the film is strained by +3.2% and +0.0% in the plane and −1.1% along its normal", "values": {"valence_offset_eV": 1.08, "conduction_offset_eV": 0.56, "work_of_separation_J_per_m2": 0.99, "shortest_distance_across_A": 2.09, "interface_dipole_eV": 0.65, "alignment": "staggered (type II), with the lower conduction edge in LuNbO₄ and the higher valence edge in Ta₂O₅"}, "standard_errors": {}, "definitions": {"valence_offset_eV": "The film's valence edge less the substrate's.", "conduction_offset_eV": "The film's conduction edge less the substrate's.", "work_of_separation_J_per_m2": "The energy to part the interface into two relaxed slabs, with the film still strained.", "shortest_distance_across_A": "The shortest distance between an atom of the substrate and one of the film.", "interface_dipole_eV": "How far joining raises the film's levels against the substrate's, from where a common vacuum level puts them."}, "search": ["the learned potential PET-MAD, with D3's dispersion, relaxed 32 placings, and has a work of separation of 0.98 J/m² for this one", "LuNbO₄ ends, before relaxing and in one cell of its face, in O₂, LuNb at 1.0 Å, O₂ at 1.9 Å, O₂ at 2.6 Å", "Ta₂O₅ ends, before relaxing and in one cell of its face, in O₂, Ta₂O₂ at 0.8 Å, O₂ at 1.3 Å, Ta₂O₂ at 1.9 Å"], "other_endings": [], "bonding": "shortest distance across 2.09 Å (Ta–O, the film's atom first); contacts within 1.17 times their covalent radii and 0.7 Å of both atoms' shortest: Ta–O 3.9 per nm² at 2.09–2.21 Å, O–Lu 3.9 per nm² at 2.24–2.95 Å", "structure": {"cell_A": [[-4.673, 5.151, 0.0], [-5.365, -5.151, 0.0], [0.0, 0.0, 56.0]], "symbols": "O O Lu Nb O O O O Nb Lu O O O O Lu Nb O O O O Nb Lu O O O O Lu Nb O O O O Nb Lu O O O O Lu Nb O O O O Nb Lu O O O O Lu Nb O O O O Nb Lu O O O O Lu Nb O O O O Nb Lu O O O O Lu Nb O O O O Nb Lu O O O O Lu Nb O O O O Nb Lu O O O O O Ta O Ta O O Ta O Ta O O O O O O Ta O Ta O O Ta O Ta O O O O O O Ta O Ta O O Ta O Ta O O O O O O Ta O Ta O O Ta O Ta O O O O O O Ta O Ta O O Ta O Ta O O O O O O Ta O Ta O O Ta O Ta O O O", "substrate_atoms": 96, "positions_from_the_learned_potential_A": [[-4.89, 4.06, 7.49], [-2.29, 1.11, 7.48], [-3.59, 2.58, 8.48], [-1.26, 0.01, 8.51], [-7.49, -1.24, 9.35], [-5.4, -3.9, 9.36], [-2.59, 1.31, 10.15], [-4.59, 3.85, 10.16], [-3.76, 0.0, 10.93], [-6.45, -2.57, 11.17], [-5.32, -4.29, 12.05], [-7.57, -0.86, 12.05], [-2.38, 1.71, 12.89], [-5.15, -1.71, 12.89], [-1.25, 0.0, 13.8], [-3.59, 2.58, 14.0], [-4.74, 1.28, 14.83], [-7.81, -1.28, 14.83], [-5.3, -1.28, 15.52], [-2.23, 1.28, 15.52], [-6.45, -2.58, 16.35], [-3.76, -0.0, 16.55], [-7.66, -1.71, 17.46], [-4.89, 1.71, 17.46], [-4.72, 4.28, 18.24], [-2.47, 0.87, 18.24], [-3.59, 2.58, 19.15], [-1.25, -0.0, 19.35], [-7.42, -1.29, 20.19], [-5.47, -3.86, 20.19], [-2.62, 1.29, 20.87], [-4.57, 3.86, 20.87], [-3.76, -0.0, 21.71], [-6.45, -2.58, 21.9], [-5.32, -4.28, 22.81], [-7.57, -0.87, 22.81], [-2.38, 1.71, 23.66], [-5.14, -1.71, 23.62], [-6.28, -0.0, 24.52], [-3.59, 2.58, 24.76], [-4.78, 1.3, 25.51], [-7.75, -1.34, 25.61], [-5.18, -1.28, 26.24], [-2.29, 1.29, 26.36], [-6.34, -2.6, 27.03], [-3.83, 0.11, 27.28], [-7.2, -1.55, 28.19], [-5.18, 1.56, 28.06], [-5.23, -1.09, 7.49], [-7.31, 1.11, 7.48], [-3.94, -2.57, 8.48], [-6.28, 0.01, 8.51], [-2.48, -1.24, 9.35], [-5.05, 1.25, 9.36], [-7.61, 1.31, 10.15], [-4.93, -1.31, 10.16], [-8.78, 0.0, 10.93], [-6.1, 2.58, 11.17], [-4.97, 0.86, 12.05], [-2.56, -0.86, 12.05], [-7.4, 1.71, 12.89], [-4.8, 3.44, 12.89], [-6.27, 0.0, 13.8], [-3.94, -2.58, 14.0], [-5.08, -3.87, 14.83], [-2.79, -1.28, 14.83], [-4.95, 3.87, 15.52], [-7.25, 1.28, 15.52], [-6.1, 2.58, 16.35], [-8.78, 0.0, 16.55], [-2.64, -1.71, 17.46], [-5.24, -3.44, 17.46], [-5.06, -0.87, 18.24], [-7.48, 0.87, 18.24], [-3.94, -2.58, 19.15], [-6.27, 0.0, 19.35], [-2.4, -1.29, 20.19], [-5.13, 1.29, 20.19], [-7.64, 1.29, 20.87], [-4.91, -1.29, 20.87], [-8.78, -0.0, 21.71], [-6.1, 2.58, 21.9], [-4.98, 0.87, 22.81], [-2.55, -0.87, 22.81], [-7.4, 1.7, 23.63], [-4.79, 3.46, 23.66], [-1.25, -0.0, 24.54], [-3.94, -2.58, 24.74], [-5.15, -3.82, 25.55], [-2.72, -1.32, 25.54], [-4.9, 3.87, 26.4], [-7.37, 1.28, 26.31], [-6.24, 2.63, 27.09], [-8.72, -0.15, 27.46], [-2.78, -1.58, 28.18], [-5.2, -3.54, 28.22], [-4.17, 1.6, 48.52], [-2.03, -1.8, 48.42], [-9.19, -0.69, 47.92], [-2.84, 2.83, 47.74], [-1.41, 1.45, 47.76], [-5.28, 0.33, 47.58], [-6.5, -0.98, 48.1], [-4.1, -3.15, 47.12], [-5.34, -4.46, 46.78], [-3.92, -0.49, 46.68], [-2.56, -1.92, 46.78], [-6.29, 1.36, 46.41], [-3.32, 2.59, 46.03], [-5.61, 4.08, 45.9], [-8.56, -0.03, 45.23], [-6.13, -3.69, 45.1], [-3.24, -2.49, 44.62], [-7.01, 0.82, 44.4], [-5.71, -0.62, 44.4], [-4.31, 3.45, 44.4], [-5.39, 2.02, 44.04], [-2.98, 0.19, 43.83], [-4.14, -1.18, 43.42], [-2.71, 2.88, 43.47], [-1.47, 1.44, 43.39], [-5.19, 4.66, 43.12], [-7.65, 0.69, 42.71], [-5.17, -2.92, 42.58], [-2.76, -1.87, 41.94], [-4.95, -0.32, 41.82], [-2.05, 0.86, 41.41], [-1.1, -1.05, 41.18], [-4.51, 2.67, 41.12], [-3.77, -3.62, 41.13], [-9.61, 0.18, 40.7], [-7.13, -1.64, 40.56], [-2.93, 2.16, 40.13], [-6.86, 1.02, 40.14], [-5.6, -0.41, 40.08], [-4.65, -2.32, 39.85], [-1.76, -1.14, 39.44], [-3.95, 0.41, 39.32], [-1.53, 1.46, 38.68], [-3.72, 3.01, 38.56], [-6.19, -0.97, 38.14], [-5.24, -2.87, 37.92], [-8.65, 0.85, 37.86], [-2.55, -0.29, 37.87], [-3.71, -1.64, 37.43], [-5.9, 1.68, 37.3], [-7.07, 0.33, 36.87], [-0.96, -0.8, 36.88], [-4.37, 2.92, 36.82], [-3.43, 1.01, 36.59], [-5.89, -2.96, 36.18], [-8.08, -1.41, 36.06], [-5.67, -0.37, 35.41], [-7.86, 1.18, 35.29], [-4.96, 2.36, 34.88], [-3.99, 0.44, 34.65], [-2.74, -0.99, 34.59], [-6.72, -2.08, 34.59], [-2.48, 1.68, 34.17], [-4.71, 5.0, 34.09], [-5.82, 3.65, 33.6], [-5.13, -2.58, 33.63], [-8.52, 1.13, 33.58], [-7.63, -0.82, 33.23], [-4.66, 0.37, 32.92], [-6.91, 1.91, 32.83], [-4.42, 2.97, 32.08], [-2.07, -0.69, 32.04], [-9.34, 0.59, 31.78], [-8.21, -1.22, 31.24], [-7.05, -2.71, 30.93], [-5.4, 1.19, 31.3], [-6.74, -0.04, 30.92], [-4.31, -2.3, 30.35], [-5.51, -3.76, 30.27], [-4.11, 0.39, 30.2], [-2.69, -1.09, 30.34], [-6.2, 2.57, 30.25], [-9.07, -0.48, 29.65], [-1.59, 0.25, 29.5]], "relaxed_positions_A": [[-4.89, 4.06, 7.49], [-2.29, 1.11, 7.48], [-3.59, 2.58, 8.48], [-1.26, 0.01, 8.51], [-7.49, -1.24, 9.35], [-5.4, -3.9, 9.36], [-2.59, 1.31, 10.15], [-4.59, 3.85, 10.16], [-3.76, 0.0, 10.93], [-6.45, -2.57, 11.17], [-5.32, -4.29, 12.05], [-7.57, -0.86, 12.05], [-2.38, 1.71, 12.89], [-5.15, -1.71, 12.89], [-1.25, 0.0, 13.8], [-3.59, 2.58, 14.0], [-4.74, 1.28, 14.83], [-7.81, -1.28, 14.83], [-5.3, -1.28, 15.52], [-2.23, 1.28, 15.52], [-6.45, -2.58, 16.35], [-3.76, 0.0, 16.55], [-7.66, -1.71, 17.46], [-4.89, 1.71, 17.46], [-4.72, 4.28, 18.24], [-2.47, 0.87, 18.24], [-3.59, 2.58, 19.15], [-1.25, 0.0, 19.35], [-7.42, -1.29, 20.19], [-5.47, -3.86, 20.19], [-2.62, 1.29, 20.87], [-4.57, 3.86, 20.87], [-3.76, 0.0, 21.71], [-6.45, -2.58, 21.9], [-5.32, -4.28, 22.81], [-7.57, -0.87, 22.81], [-2.37, 1.7, 23.61], [-5.15, -1.7, 23.59], [-6.28, -0.0, 24.51], [-3.58, 2.58, 24.7], [-4.76, 1.3, 25.47], [-7.76, -1.33, 25.56], [-5.2, -1.25, 26.2], [-2.28, 1.28, 26.29], [-6.35, -2.59, 26.99], [-3.81, 0.1, 27.2], [-7.23, -1.55, 28.14], [-5.1, 1.59, 28.01], [-5.23, -1.09, 7.49], [-7.31, 1.11, 7.48], [-3.94, -2.57, 8.48], [-6.28, 0.01, 8.51], [-2.48, -1.24, 9.35], [-5.05, 1.25, 9.36], [-7.61, 1.31, 10.15], [-4.93, -1.31, 10.16], [-8.78, 0.0, 10.93], [-6.1, 2.58, 11.17], [-4.97, 0.86, 12.05], [-2.56, -0.86, 12.05], [-7.4, 1.71, 12.89], [-4.8, 3.44, 12.89], [-6.27, 0.0, 13.8], [-3.94, -2.58, 14.0], [-5.08, -3.87, 14.83], [-2.79, -1.28, 14.83], [-4.95, 3.87, 15.52], [-7.25, 1.28, 15.52], [-6.1, 2.58, 16.35], [-8.78, 0.0, 16.55], [-2.64, -1.71, 17.46], [-5.24, -3.44, 17.46], [-5.06, -0.87, 18.24], [-7.48, 0.87, 18.24], [-3.94, -2.58, 19.15], [-6.27, 0.0, 19.35], [-2.4, -1.29, 20.19], [-5.13, 1.29, 20.19], [-7.64, 1.29, 20.87], [-4.91, -1.29, 20.87], [-8.78, 0.0, 21.71], [-6.1, 2.58, 21.9], [-4.98, 0.87, 22.81], [-2.55, -0.87, 22.81], [-7.39, 1.7, 23.6], [-4.8, 3.46, 23.62], [-1.24, 0.0, 24.53], [-3.94, -2.57, 24.69], [-5.13, -3.83, 25.51], [-2.73, -1.31, 25.5], [-4.92, 3.9, 26.35], [-7.34, 1.25, 26.29], [-6.22, 2.62, 27.06], [-8.73, -0.14, 27.39], [-2.79, -1.59, 28.11], [-5.2, -3.54, 28.16], [-4.18, 1.6, 48.45], [-2.04, -1.81, 48.35], [-9.2, -0.7, 47.85], [-2.85, 2.82, 47.67], [-1.42, 1.44, 47.69], [-5.29, 0.32, 47.51], [-6.51, -0.99, 48.03], [-4.11, -3.16, 47.05], [-5.35, -4.47, 46.71], [-3.94, -0.5, 46.61], [-2.58, -1.93, 46.71], [-6.31, 1.35, 46.34], [-3.33, 2.58, 45.96], [-5.62, 4.07, 45.83], [-8.58, -0.03, 45.16], [-6.14, -3.7, 45.03], [-3.25, -2.5, 44.55], [-7.03, 0.82, 44.33], [-5.73, -0.63, 44.33], [-4.33, 3.45, 44.33], [-5.41, 2.02, 43.97], [-2.99, 0.18, 43.76], [-4.16, -1.19, 43.35], [-2.72, 2.87, 43.4], [-1.48, 1.43, 43.32], [-5.2, 4.65, 43.05], [-7.67, 0.68, 42.64], [-5.19, -2.92, 42.51], [-2.77, -1.88, 41.87], [-4.96, -0.33, 41.75], [-2.07, 0.85, 41.34], [-1.12, -1.06, 41.11], [-4.53, 2.66, 41.05], [-3.79, -3.63, 41.06], [-9.63, 0.18, 40.63], [-7.14, -1.65, 40.49], [-2.94, 2.15, 40.06], [-6.88, 1.01, 40.07], [-5.61, -0.42, 40.01], [-4.67, -2.32, 39.78], [-1.77, -1.15, 39.37], [-3.96, 0.4, 39.25], [-1.54, 1.45, 38.61], [-3.74, 3.0, 38.49], [-6.2, -0.97, 38.07], [-5.26, -2.88, 37.85], [-8.67, 0.84, 37.79], [-2.56, -0.3, 37.8], [-3.73, -1.65, 37.36], [-5.92, 1.68, 37.23], [-7.08, 0.33, 36.8], [-0.98, -0.81, 36.81], [-4.39, 2.91, 36.75], [-3.44, 1.0, 36.52], [-5.91, -2.97, 36.11], [-8.1, -1.42, 35.99], [-5.68, -0.38, 35.34], [-7.88, 1.17, 35.22], [-4.98, 2.36, 34.81], [-4.01, 0.43, 34.58], [-2.76, -1.0, 34.52], [-6.73, -2.09, 34.52], [-2.49, 1.67, 34.1], [-4.72, 5.0, 34.02], [-5.83, 3.64, 33.53], [-5.14, -2.58, 33.55], [-8.54, 1.13, 33.51], [-7.64, -0.83, 33.16], [-4.66, 0.38, 32.85], [-6.93, 1.9, 32.76], [-4.43, 2.96, 32.03], [-2.06, -0.68, 31.96], [-9.33, 0.57, 31.71], [-8.22, -1.23, 31.18], [-7.06, -2.71, 30.88], [-5.41, 1.19, 31.22], [-6.75, -0.05, 30.84], [-4.32, -2.31, 30.28], [-5.52, -3.77, 30.21], [-4.13, 0.38, 30.12], [-2.7, -1.07, 30.26], [-6.21, 2.57, 30.17], [-9.09, -0.47, 29.57], [-1.62, 0.27, 29.41]], "largest_force_eV_per_A": 0.076}, "run_times": ["structure search with the learned potential PET-MAD and D3 (180 atoms): 385 s on 16 vCPUs (AMD EPYC).", "r²SCAN+rVV10 potentials and edges of a bulk crystal in our DFT code (12 atoms): 8 s on 16 vCPUs (AMD EPYC).", "HSE06 band edges of a bulk crystal in our DFT code (12 atoms): 42 s on 16 vCPUs (AMD EPYC).", "r²SCAN+rVV10 potentials and edges of a bulk crystal in our DFT code (14 atoms): 9 s on 16 vCPUs (Intel Xeon).", "HSE06 band edges of a bulk crystal in our DFT code (14 atoms): 10 s on 16 vCPUs (AMD EPYC).", "r²SCAN+rVV10 relaxation of a slab in our DFT code, 2 runs (96 to 180 atoms): 626 to 1,860 s each on 16 vCPUs (Intel Xeon).", "r²SCAN+rVV10 single point of a slab in our DFT code, 2 runs (96 to 180 atoms): 242 to 1,480 s each on 16 vCPUs (Intel Xeon).", "r²SCAN+rVV10 relaxation of a slab in our DFT code (84 atoms): 100 s on 16 vCPUs (Intel Xeon).", "r²SCAN+rVV10 single point of a slab in our DFT code (84 atoms): 55 s on 16 vCPUs (Intel Xeon)."]}